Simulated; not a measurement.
{"formula": "Fr2Cd2O3", "space_group": "C2/m", "property": "relaxed structure and formation energy", "method": {"name": "r²SCAN", "program": "dft", "known_error": "On oxides and halides in our tests, it missed measured formation enthalpies by 0.07 eV per atom and volumes by 1% on average."}, "notes": ["The values with spin–orbit coupling rest on a further run, with no atom moved. All the others leave it out.", "The hull is built from a list of measured and predicted phases of these elements, in the same method. Most of those were relaxed by a learned potential and then loosely by DFT, which in a few left the potential's cell as it was.", "A label such as O1 counts that element's sites, in the structure's order.", "The formation energy is relative to bcc Fr (a calculated form, as the solid has never been made), hcp Cd and O₂ molecules.", "Nearly all the compounds of Fr from which the hull is built are copies of like elements' compounds, so a missing competing phase is likelier than usual.", "Francium has no stable isotope, so this crystal is radioactive.", "The gap of an oxide of Zn, Cd, In or tetravalent Sn in r²SCAN is often half the real one."], "caution": "Some of these results are doubtful; see the notes after them.", "structure": {"cell": {"a": 12.485, "b": 3.85, "c": 8.036, "beta": 125.01}, "sites": [["Fr", "4i", 0.437, 0, 0.6682], ["Cd", "4i", 0.1978, 0, 0.088], ["O", "2a", 0, 0, 0], ["O", "4i", 0.1955, 0, 0.7961]], "relaxed_in": "r²SCAN", "before_relaxation": {"source": "a guess, made by putting other elements into another crystal's structure, with its cell estimated from like compounds, by learned potentials and a fit to DFT's volumes", "space_group": "C2/m", "cell": {"a": 13.408, "b": 3.963, "c": 7.161, "beta": 121.51}, "sites": [["Fr", "4i", 0.4057, 0, 0.6307], ["Cd", "4i", 0.1719, 0, 0.0359], ["O", "2a", 0, 0, 0], ["O", "4i", 0.2348, 0, 0.7974]]}}, "values": {"formation_energy_eV_per_atom": -1.184, "energy_above_hull_meV_per_atom": 2, "band_gap_eV": 1.2, "gap_is_direct": true, "least_direct_gap_eV": 1.2, "density_g_per_cm3": 7.55, "volume_Å3_per_atom": 22.6, "magnetic_order": "none", "formation_energy_with_spin_orbit_eV_per_atom": -1.188, "band_gap_with_spin_orbit_eV": 1.19, "least_direct_gap_with_spin_orbit_eV": 1.19, "dimensions_of_bonding": 3, "is_polar": false, "nearest_neighbours_Å": {"Cd–O": 2.14, "Fr–O": 3.0}, "neighbours": {"Fr": "7 O (2 at 3.00 and 5 at 3.37 to 3.70 Å, the nearest two 80° apart) and 2 Cd at 3.62 Å [1 more O at 4.11 Å]", "Cd": "4 O (1 at 2.14, 2 at 2.22 and 1 at 2.33 Å) [CdO₄, with angles of 95, 109, 116 and 120°]", "O1": "2 Cd at 2.14 Å (180° apart) and 4 Fr at 3.00 Å", "O2": "3 Cd (2 at 2.22 and 1 at 2.33 Å) and 5 Fr (2 at 3.37, 2 at 3.64 and 1 at 3.70 Å)"}, "shortest_distances_of_other_pairs_Å": {"Cd–Cd": 3.09, "Fr–Fr": 3.83}, "lowest_mixture_of_other_formulas": [{"formula": "Fr2Cd3O4", "space_group": "Pnma", "share_of_atoms": 0.643, "formation_energy_eV_per_atom": -1.204, "structure_is_by_analogy": true}, {"formula": "Fr2CdO2", "space_group": "C2/m", "share_of_atoms": 0.357, "formation_energy_eV_per_atom": -1.152, "structure_is_by_analogy": true}], "energy_above_that_mixture_meV_per_atom": 2}, "notes_on_the_results": {"notes": ["DFT reaches this structure both by itself and after a learned potential has taken the relaxation's first steps. No distortion of lower symmetry was looked for, except any that an order of spins or orbitals brings, so the crystal may be unstable against one.", "The crystal's relaxation moved far from the starting structure.", "Through its 4 O, Cd shares edges with 2 Cd, and corners with 3 Cd (Cd–O–Cd 120 to 180°). That count leaves out Fr.", "Another structure of this formula, one built by analogy with a form of Rb₂Cd₂O₃, in space group P2_1/c, lies 27 meV per atom above the crystal.", "No moments survive from a start with parallel spins.", "The band gap is direct, at Γ."]}, "run_times": {"relaxation_and_ground_state": ["The learned potential PET-MAD, first guess at the structure, which DFT may not use (7 atoms): 9 s on 4 vCPUs (AMD EPYC).", "r²SCAN single point, 4 runs (7 atoms): from 4 s (45 k-points) to 16 s (60 k-points, spin-polarised) on 4 vCPUs (AMD EPYC), summing to 47 s.", "r²SCAN relaxation, 3 runs (7 atoms): from 14 s (45 k-points, 2 steps) to 62 s (45 k-points, 12 steps) on 4 vCPUs, summing to 1.9 min.", "r²SCAN single point with band energies, 2 runs (7 atoms, 60 k-points): 5 s (bands at 5 k-points) and 12 s (bands at 138 k-points) on 4 vCPUs (AMD EPYC).", "r²SCAN+SOC single point with band energies (7 atoms, 45 k-points, bands at 10 k-points): 27 s on 4 vCPUs (AMD EPYC).", "Together these used 14 vCPU-minutes."]}}